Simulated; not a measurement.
{"formula": "La7Ir5In6Ge3", "space_group": "P-6", "property": "Bader charges", "method": {"name": "r²SCAN, with Bader's analysis of the density", "program": "our DFT code", "known_error": "In our tests on over 100 crystals, our DFT code's and VASP's mean charges of an element differed by 0.01 e in the median, and by about 0.3 e at most, in perchlorates, where our DFT code's match a calculation with all the electrons."}, "notes": ["Sites are numbered by element in the order of the structure's list, and are given only where an element's atoms differ by 0.05 e or more.", "A Bader charge is not an oxidation state: in a salt it's usually smaller, and in an alloy it also counts how the atoms share the space.", "Our own script averages the atoms' charges, and gives any maximum of the density on a bond between two like atoms of a non-metal or metalloid to those atoms.", "Electrons between the atoms, as in an electride, count as an atom's unless the density has a maximum there.", "The values leave out spin–orbit coupling."], "values": {"mean_charges_e": {"La": 1.47, "Ir": -1.52, "In": -0.06, "Ge": -0.78}, "charges_of_unlike_sites_e": {"La1": 1.6, "La2": 1.45, "La3": 1.45, "Ir1": -1.52, "Ir2": -1.56, "Ir3": -1.51, "In1": -0.12, "In2": -0.01}, "mean_basin_volumes_Å3": {"La": 22.7, "Ir": 26.5, "In": 25.1, "Ge": 22.8}}, "structure": {"cell": {"a": 11.73, "c": 4.281}, "sites": [["La", "1a", 0, 0, 0], ["La", "3j", 0.0721, 0.3754, 0], ["La", "3j", 0.3782, 0.2915, 0], ["Ir", "1c", "1/3", "2/3", 0], ["Ir", "1e", "2/3", "1/3", 0], ["Ir", "3k", 0.2508, 0.0832, 0.5], ["In", "3k", 0.1674, 0.6463, 0.5], ["In", "3k", 0.5185, 0.1687, 0.5], ["Ge", "3k", 0.0786, 0.8431, 0.5]], "relaxed_in": "r²SCAN", "starting_structure": "a guess, made by putting other elements into another crystal's structure, and relaxing or resizing it with learned potentials"}, "ground_state": {"method": "r²SCAN", "program": "our DFT code", "energy_above_hull_meV_per_atom": 6, "magnetic_order": "none"}, "run_times": {"this_property": ["Our DFT code, r²SCAN single point with Bader charges (21 atoms, 300 k-points): 41 s on 16 vCPUs (AMD EPYC)."]}}